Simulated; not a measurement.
{"series": "Pairs of F on a site of O with a defect on a site of Hf in zircon-type HfSiO4, at the charge -1", "what_changes": "the partner", "about": "These values are gathered from the members' own records, and the series may have further members that aren't given here. A pair of members is compared in the methods that have both. The methods disagree on it if two put it in opposite orders, each by more than any stated margin, and it's otherwise too close to tell if one is within that margin. Signs are counted likewise. A percentage is null where the mean size is within the margin. Agreement between methods doesn't show that they're right.", "quantities": [{"quantity": "the relaxation volume with the Fermi level tied to the valence band's edge, in Å³", "methods_and_checks": ["Plane-wave PAW DFT, from supercells' stresses, with each method on its own lattice. Against measurements, and as a share of their mean size, HSE06 missed the volumes of 12 dopants in Si, Ge, GaAs and diamond by 20% on average, the pressure shifts of 16 levels in Si, Ge, GaAs and InP by 19%, and the traceless dipoles of 6 defects in Si and diamond by 26%, with every clear sign right. Most of those levels' shifts are largely the band's own. No other host was checked, and so no oxide or nitride."], "members": [{"member": "Si on a site of Hf", "HSE06": 9.0, "DD-r²SCAN": 8.6, "r²SCAN": 8.8}, {"member": "Ti on a site of Hf", "HSE06": 6.1, "DD-r²SCAN": 5.8, "r²SCAN": 5.4}, {"member": "a vacancy of Hf", "HSE06": 5.5, "DD-r²SCAN": 4.2, "r²SCAN": 4.3}], "agreement": {"margin": 0.7, "all methods": {"on_each_member's_sign": {"agree": 3, "disagree": 0}, "on_each_pair's_order": {"agree": 2, "disagree": 0, "too_close_to_tell": 1}}, "DD-r²SCAN against HSE06": {"on_each_member's_sign": {"agree": 3, "disagree": 0}, "on_each_pair's_order": {"agree": 2, "disagree": 0, "too_close_to_tell": 1}, "mean_difference": -0.667, "mean_absolute_difference_as_percent_of_the_mean_size": 9.7, "mean_absolute_difference_in_changes_between_members_as_percent_of_their_mean_size": 28.6}, "r²SCAN against HSE06": {"on_each_member's_sign": {"agree": 3, "disagree": 0}, "on_each_pair's_order": {"agree": 2, "disagree": 0, "too_close_to_tell": 1}, "mean_difference": -0.7, "mean_absolute_difference_as_percent_of_the_mean_size": 10.2, "mean_absolute_difference_in_changes_between_members_as_percent_of_their_mean_size": 28.6}}}]}